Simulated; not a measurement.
{"property": "energy of slip along a plane", "host": "ZnTe", "host_structure": "zinc-blende", "slip": "slip by 1/2[1 -1 0] on (1 1 1), in the shuffle set", "condition": "−2% of biaxial strain", "series": ["The slip by 1/2[1 -1 0] on (1 1 1), in the shuffle set in zinc-blende ZnTe, by biaxial strain"], "definition": "It's the generalised stacking-fault energy: the excess over the perfect crystal, for each unit of area, as the crystal above a plane slips on that below. Its highest value is the unstable fault energy, and isn't a dislocation's Peierls barrier. On the straight path the atoms and the cell relax only along the normal. Its second half mirrors its first. On the free path they also relax sideways, at right angles to the vector. No atom relaxes along the vector, and the plane keeps its smallest cell, so a lower route may exist. The strain lies in the fault's plane, and the crystal is free along the normal.", "method": "r²SCAN, with plane waves and PAW, in a leaning periodic cell of 12 atoms with no vacuum, and one slip plane in its 21 Å. The learned potential PET-MAD mapped 165 shifts, up to 1.5 Å to either side of the straight path, in the unstrained neutral crystal. Its lowest route gave the free path's starts. The plane waves faded out smoothly about a cutoff of 360 eV, with Gaussian smearing of 0.05 eV, and energies are taken to zero width. It was relaxed on 6×6×1 (generalised) k-points, and its energy is on 11×11×1 (generalised). The DFT code's search for lower electronic states ran on each final structure, and included magnetic ones. HSE06, PBEsol and LDA repeated the highest points as single points on r²SCAN's structures, at 300, 300 and 300 eV. The structures were scaled by 0.992 for PBEsol and 0.981 for LDA, which brings the pure host to that functional's own volume. HSE06 took the coarser mesh, and its energies add r²SCAN's change from that to the finer one. There is no spin–orbit coupling, and no vibration or temperature. Neighbours are listed out to 3.23 Å, or to 1.22 times the nearest one's distance if that is more.", "known_errors": "The energy of slip hasn't been checked against measurements. Cells half as long again moved six curves' tops by 0.3% on average. A search on a wider grid, with about four times the points, found no lower unbroken path for any of 20 curves drawn at random. The effect of strain or of carriers hasn't been checked against measurements.", "geometry_r2SCAN": {"vector_in_the_printed_cells_ang": [2.118, -3.669, 0.0], "its_length_ang": 4.237, "gap_between_the_atomic_planes_ang": 2.641}, "straight_path": {"highest_energy_mJ_per_m2": {"r2SCAN": 748, "HSE06": 721, "PBEsol": 687, "LDA": 735}, "agreement": "The methods agree on the sign. They span 61, or 8% of their mean size.", "its_share_of_the_vector": 0.5, "steepest_slope_r2SCAN_GPa": 5.96, "curve_r2SCAN": {"share_of_the_vector": [0.062, 0.125, 0.188, 0.25, 0.312, 0.375, 0.438, 0.5], "energy_mJ_per_m2": [17.1, 68.9, 156, 277, 426, 581, 702, 748], "restoring_stress_GPa": [1.3, 2.61, 3.95, 5.17, 5.92, 5.52, 3.4, 0.0], "expansion_along_the_normal_ang": [0.0, -0.01, -0.02, -0.02, -0.02, 0.0, 0.03, 0.05], "gap_on_the_mesh_eV": [2.32, 2.24, 2.11, 1.87, 1.6, 1.34, 1.15, 1.09], "shortest_distance_across_the_plane_ang": ["Zn–Te 2.65", "Zn–Te 2.66", "Zn–Te 2.70", "Zn–Te 2.75", "Zn–Te 2.84", "Zn–Te 2.97", "Zn–Te 3.14", "Zn–Te 3.32"]}, "at_the_highest_point_r2SCAN": {"on_the_coarser_mesh_mJ_per_m2": 749, "nearest_inequivalent_atoms": [{"element": "Zn", "height_ang": -4.91, "neighbours_ang": "3 Te at 2.615, 1 Te at 2.658", "bader_charge_e": 0.58}, {"element": "Te", "height_ang": -2.25, "neighbours_ang": "3 Zn at 2.633, 1 Zn at 2.658", "bader_charge_e": -0.56}, {"element": "Zn", "height_ang": -1.28, "neighbours_ang": "3 Te at 2.633", "bader_charge_e": 0.66}, {"element": "Te", "height_ang": 1.28, "neighbours_ang": "3 Zn at 2.645", "bader_charge_e": -0.69}, {"element": "Zn", "height_ang": 2.28, "neighbours_ang": "4 Te at 2.646", "bader_charge_e": 0.6}, {"element": "Te", "height_ang": 4.93, "neighbours_ang": "3 Zn at 2.612, 1 Zn at 2.647", "bader_charge_e": -0.59}], "cell_ang": [[4.237, 0.0, 0.0], [2.118, 3.669, 0.0], [-1.059, 1.835, 21.483]], "atoms_ang": ["Te 2.118 3.669 1.301", "Zn 2.118 1.223 2.221", "Te 2.118 1.223 4.875", "Zn 4.237 2.446 5.799", "Te 4.237 2.446 8.457", "Zn 2.118 3.669 9.432", "Te 3.178 1.835 11.985", "Zn 1.059 3.058 12.991", "Te 1.059 3.058 15.637", "Zn 3.178 4.281 16.554", "Te 3.178 4.281 19.209", "Zn 3.178 1.835 20.130"]}}, "free_path": {"highest_energy_mJ_per_m2": {"r2SCAN": 664, "HSE06": 646, "PBEsol": 599, "LDA": 638}, "agreement": "The methods agree on the sign. They span 65, or 10% of their mean size.", "its_share_of_the_vector": 0.5, "curve_r2SCAN": {"share_of_the_vector": [0.062, 0.125, 0.188, 0.25, 0.312, 0.375, 0.438, 0.5, 0.562, 0.625, 0.688, 0.75, 0.812, 0.875, 0.938], "energy_mJ_per_m2": [17.1, 68.3, 153, 267, 401, 532, 629, 664, 629, 532, 401, 267, 153, 68.3, 17.1], "restoring_stress_GPa": [1.29, 2.57, 3.78, 4.78, 5.19, 4.54, 2.62, 0.0, -2.62, -4.54, -5.19, -4.78, -3.78, -2.57, -1.29], "expansion_along_the_normal_ang": [0.0, -0.01, -0.02, -0.04, -0.05, -0.07, -0.08, -0.08, -0.08, -0.07, -0.05, -0.04, -0.02, -0.01, 0.0], "move_to_the_side_ang": [0.0, -0.05, -0.13, -0.19, -0.33, -0.48, -0.62, -0.68, -0.62, -0.48, -0.33, -0.19, -0.13, -0.05, 0.0], "gap_on_the_mesh_eV": [2.32, 2.24, 2.06, 1.8, 1.5, 1.25, 1.09, 1.08, 1.09, 1.25, 1.5, 1.8, 2.06, 2.24, 2.32], "shortest_distance_across_the_plane_ang": ["Zn–Te 2.64", "Zn–Te 2.66", "Zn–Te 2.69", "Zn–Te 2.75", "Zn–Te 2.82", "Zn–Te 2.94", "Zn–Te 3.09", "Zn–Te 3.27", "Zn–Te 3.09", "Zn–Te 2.94", "Zn–Te 2.82", "Zn–Te 2.75", "Zn–Te 2.69", "Zn–Te 2.66", "Zn–Te 2.64"]}, "at_the_highest_point_r2SCAN": {"on_the_coarser_mesh_mJ_per_m2": 666, "nearest_inequivalent_atoms": [{"element": "Zn", "height_ang": -4.83, "neighbours_ang": "2 Te at 2.613, 1 Te at 2.621, 1 Te at 2.652", "bader_charge_e": 0.59}, {"element": "Te", "height_ang": -2.18, "neighbours_ang": "1 Zn at 2.593, 3 Zn at 2.649", "bader_charge_e": -0.56}, {"element": "Zn", "height_ang": -1.21, "neighbours_ang": "1 Te at 2.593, 2 Te at 2.648", "bader_charge_e": 0.66}, {"element": "Te", "height_ang": 1.21, "neighbours_ang": "1 Zn at 2.619, 2 Zn at 2.670", "bader_charge_e": -0.7}, {"element": "Zn", "height_ang": 2.24, "neighbours_ang": "1 Te at 2.619, 1 Te at 2.641, 2 Te at 2.670", "bader_charge_e": 0.6}, {"element": "Te", "height_ang": 4.88, "neighbours_ang": "3 Zn at 2.613, 1 Zn at 2.641", "bader_charge_e": -0.59}], "cell_ang": [[4.237, 0.0, 0.0], [2.118, 3.669, 0.0], [-1.644, 1.497, 21.352]], "atoms_ang": ["Te 2.168 3.698 1.365", "Zn 2.168 1.251 2.287", "Te 2.177 1.257 4.938", "Zn 4.300 2.482 5.864", "Te 4.186 2.417 8.514", "Zn 2.034 3.620 9.478", "Te 2.622 1.514 11.905", "Zn 0.472 2.719 12.931", "Te 0.534 2.754 15.571", "Zn 2.653 3.978 16.491", "Te 2.647 3.975 19.143", "Zn 2.647 1.528 20.066"]}}, "perfect_crystal_r2SCAN": {"space_group": "F-43m (216)", "unstrained_cell_to_which_the_indices_refer": {"a_ang": 6.114, "b_ang": 6.114, "c_ang": 6.114, "alpha": 90.0, "beta": 90.0, "gamma": 90.0}, "bulk_modulus_at_fixed_shape_and_sites_GPa": 50, "unstrained_gap_eV": 1.8, "stress_xx_yy_zz_GPa_tension_positive": [-2.3, -2.3, 0.0], "atoms": [{"element": "Te", "neighbours_ang": "3 Zn at 2.618, 1 Zn at 2.641", "bader_charge_e": -0.6}, {"element": "Zn", "neighbours_ang": "3 Te at 2.618, 1 Te at 2.641", "bader_charge_e": 0.6}]}, "run_times": ["r²SCAN relaxation of the perfect crystal, in the DFT code (2 atoms): 9 s on 8 vCPUs (AMD EPYC).", "a search of paths of slip on the learned potential PET-MAD (8 atoms): 22 s on 16 vCPUs (AMD EPYC).", "r²SCAN single points of the perfect crystal, in the DFT code (12 atoms): 32 s on 8 vCPUs (Intel Xeon).", "r²SCAN relaxations and single points along a slip, in the DFT code, 3 runs (12 atoms): 29 to 646 s each on 16 vCPUs (AMD EPYC, Intel Xeon).", "HSE06 single points on r²SCAN's structures, in the DFT code (12 atoms): 168 s on 16 vCPUs (AMD EPYC 9755).", "PBEsol search for the perfect crystal's volume, in the DFT code (2 atoms): 5 s on 8 vCPUs (AMD EPYC).", "PBEsol single points on r²SCAN's structures, in the DFT code (12 atoms): 43 s on 16 vCPUs (AMD EPYC).", "LDA search for the perfect crystal's volume, in the DFT code (2 atoms): 3 s on 8 vCPUs (AMD EPYC).", "LDA single points on r²SCAN's structures, in the DFT code (12 atoms): 53 s on 16 vCPUs (AMD EPYC 9755)."]}